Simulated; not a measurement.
{"formula": "Sr2NiSi2", "space_group": "C2/m", "property": "orbital make-up of the electronic states", "method": {"name": "r²SCAN, with Löwdin's projections of the states", "program": "our DFT code", "known_error": "In our tests on 61 crystals, our DFT code and VASP agreed within 0.05 eV on a centre and 1 point on a share nine times in ten, but another choice of orbitals often changes a share by 10 to 60% of itself, and typically moves a centre by 0.1 eV, or by 0.3 for an early metal's d and 0.7 for a metal's p."}, "notes": ["Our DFT code projects the states on free atoms' orbitals, made orthogonal by Löwdin's method, and our own script averages over energy, so counts and shares are approximate.", "A shell's centre is the mean energy of the middle 80% of its filled states, over all its element's atoms, and its marks are the means around their 10% and 90% points. Its count includes its share of the bonds, so a formally empty shell has one too.", "Energies are from the Fermi level, and states are counted down to −12 eV, or −17 for Si 3p. A shell may have gaps between its marks, so its centre is a mean and needn't be a level. Weight in a distant band can pull a mark far out, and the centre too.", "Densities of states are of both spins, and are converged to about 5%, except beside narrow peaks and in dips. Those at the Fermi level are averaged over about 0.1 eV, so beside a steep edge they take in its tail.", "The rest of the states lies in shells that aren't named, such as most elements' outer s, or in no orbital, as between the atoms. Most metals' empty p shells aren't projected on, so their neighbours' counts and shares take in part of that weight.", "The empty d shell of Sr is projected on for the shares, and not for the counts.", "The d shell of Sr is wide enough to take in part of the neighbours' states, so its weight at the Fermi level can be too high."], "caution": "The crystal's structure or ground state is in some doubt; see the notes after the results.", "values": {"filled_shells": {"Ni 3d": {"electrons_per_atom": 8.9, "centre_eV": -1.95, "lower_mark_eV": -3.1, "upper_mark_eV": -0.9}, "Si 3p": {"electrons_per_atom": 3.5, "centre_eV": -2.28, "lower_mark_eV": -5.0, "upper_mark_eV": -0.5}}, "states_at_the_fermi_level_per_eV_per_atom": 0.57, "mean_states_per_eV_per_atom_in_ranges_from_the_fermi_level": {"−1.5 to 0 eV": 0.76, "−0.3 to 0 eV": 0.6, "0 to 0.3 eV": 0.56, "0 to 1.5 eV": 0.48}, "shares_at_the_fermi_level_percent": {"Si 3p": 35, "Sr 4d": 34, "Ni 3d": 18, "the rest": 12}, "states_at_the_fermi_level_per_eV_per_atom_of_its_element": {"Sr 4d": 0.48, "Ni 3d": 0.52, "Si 3p": 0.5}}, "structure": {"cell": {"a": 11.781, "b": 4.192, "c": 10.67, "beta": 117.74}, "sites": [["Sr", "4i", -0.0066, 0, 0.3362], ["Sr", "4i", 0.1918, 0, 0.1104], ["Ni", "4i", 0.3013, 0, 0.6623], ["Si", "4i", 0.2893, 0, 0.4396], ["Si", "4i", 0.501, 0, 0.1153]], "relaxed_in": "r²SCAN", "starting_structure": "a guess, made by putting other elements into a structure that a learned potential had relaxed, and scaling its cell"}, "ground_state": {"method": "r²SCAN", "program": "our DFT code", "energy_above_hull_meV_per_atom": 113, "magnetic_order": "none"}, "notes_on_the_results": {"notes": ["Within 1.5 eV of the Fermi level the density of states, per eV and atom and averaged over about 0.1 eV, is highest (1.05) at −1.40 eV. Within 1.5 eV of the Fermi level it is lowest (0.30) at +0.50 eV.", "The remaining notes are on the crystal's structure and ground state.", "The crystal's relaxation moved far from the starting structure."]}, "run_times": {"this_property": ["Our DFT code, r²SCAN single point with density of states, 2 runs (10 atoms, 9×9×9 k-mesh, 17×17×17 k-mesh for the density of states): 2.5 to 2.9 min each on 16 vCPUs (Intel Xeon).", "Of these, the runs added for the analysis of the shells (methods run: r²SCAN) used 47 vCPU-minutes.", "Of these, the runs added for the analysis of the Fermi level (methods run: r²SCAN) used 39 vCPU-minutes.", "A calculation may also rest on runs that weren't added for it."]}}